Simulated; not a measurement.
{"formula": "FrCl4F", "space_group": "C2/m", "property": "Bader charges", "method": {"name": "r²SCAN+rVV10, with Bader's analysis of the density", "program": "our DFT code", "known_error": "In our tests on over 100 crystals, our DFT code's and VASP's mean charges of an element differed by 0.01 e in the median, and by about 0.3 e at most, in perchlorates, where our DFT code's match a calculation with all the electrons."}, "notes": ["Sites are numbered by element in the order of the structure's list, and are given only where an element's atoms differ by 0.05 e or more.", "A Bader charge is not an oxidation state: in a salt it's usually smaller, and in an alloy it also counts how the atoms share the space.", "Our own script averages the atoms' charges, and gives any maximum of the density on a bond between two like atoms of a non-metal or metalloid to those atoms.", "The values leave out spin–orbit coupling.", "The remaining notes are on the crystal's structure and ground state.", "Nearly all the compounds of Fr from which the hull is built are copies of like elements' compounds, so a missing competing phase is likelier than usual.", "The gap of a halide in r²SCAN+rVV10 is typically 25 to 35% too narrow, by our tests."], "values": {"mean_charges_e": {"Fr": 0.92, "Cl": -0.07, "F": -0.66}, "charges_of_unlike_sites_e": {"Cl1": -0.15, "Cl2": 0.02}, "mean_basin_volumes_Å3": {"Fr": 42.1, "Cl": 29.1, "F": 16.0}}, "structure": {"cell": {"a": 9.654, "b": 5.943, "c": 6.968, "beta": 96.02}, "sites": [["Fr", "2a", 0, 0, 0], ["Cl", "4i", 0.1577, 0, 0.5556], ["Cl", "4i", 0.3253, 0, 0.7676], ["F", "2b", 0, 0.5, 0]], "relaxed_in": "r²SCAN+rVV10", "starting_structure": "a guess, made by putting other elements into another crystal's structure, with its cell estimated from like compounds, by learned potentials and a fit to DFT's volumes"}, "ground_state": {"method": "r²SCAN+rVV10", "program": "our DFT code", "energy_above_hull_meV_per_atom": 73, "magnetic_order": "none"}, "notes_on_the_results": {"notes": ["The basins leave out 12% of the cell, where the density is under 0.001 electrons per bohr³.", "The remaining notes are on the crystal's structure and ground state.", "The crystal's relaxation began in space group C2/c with 12 atoms in the primitive cell, and ended within 0.03 Å of the higher symmetry of space group C2/m."]}, "run_times": {"this_property": ["Our DFT code, r²SCAN+rVV10 single point with Bader charges (6 atoms, 192 k-points): 25 s on 4 vCPUs (Intel Xeon)."]}}